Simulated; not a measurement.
{"material": "F-43m GaSb(110) on R-3m RbYS₂(10-14)", "family": "junctions of semiconductors and insulators", "design": {"substrate": "RbYS2", "film": "GaSb", "fit": 1}, "method": "One abrupt interface between two stoichiometric slabs in vacuum, at 0 K, with the film strained to the substrate. Indices are on the axes of each space group's standard setting. Each crystal was relaxed beforehand in r²SCAN+rVV10 in VASP. The learned potential PET-MAD ranked its faces and endings, and with D3 chose the arrangement, and but for magnetic metals and some other magnets set the film's thinning and inner displacements and each slab's far face, which DFT holds as they are. r²SCAN+rVV10 in our DFT code (PAW, 480 eV, dipole correction) relaxed up to 6 Å on each side of the interface, and the same atoms of each slab alone, for up to three pairs of endings. The values are those of the pair with the highest work of separation less the cost of its two cuts, which is the potential's less what the bare slabs gain in DFT. Band edges are those of the unstrained bulk crystals in HSE06, plus any spin–orbit shift from r²SCAN in VASP, lined up by the atoms' potentials in each slab's middle, and followed to the interface along any field there.", "check_against_measurements": {"summary": "The valence offsets were compared with published measurements on 103 pairs, whatever face was measured, and the conduction offsets on 40, many of them derived from measured gaps. They were 0.91 and 0.93 eV off (root mean square). Half of the valence offsets were within 0.38 eV, but 19 missed by over 1 eV, and the worst by 3.9 eV. Sorted afterwards, those with a face that is said to be made neutral by a partly filled plane, or with a warning of a field, did no better than predicting no change, and those with a gap of over 6 eV were about 1.2 eV off. The work and the dipole are unchecked. About a fifth of the library was added after this comparison: most of its magnets, ordered alloys and semimetals, every crystal of over 24 atoms, and those with Pr, Nd or a noble gas.", "properties": {"valence offset": {"bar": "missed, with a mean error in a change of 0.92 eV, against a bar of 0.35 and 1.76 for predicting no change", "least_change_taken_as_resolved": "0.95 eV"}, "conduction offset": {"bar": "missed, with a mean error in a change of 0.70 eV, against a bar of 0.35 and 1.42 for predicting no change", "least_change_taken_as_resolved": "0.95 eV"}}}, "known_limit": "Our DFT code often warns that a k-mesh, which is shifted off Γ, lacks the crystal's symmetry. For 107 bulk crystals with that warning, the HSE06 gaps were within 0.1 eV of VASP's. Its effect on the slabs is untested.", "warnings": ["Nothing tests how far the two crystals would react in time, or whether this interface could be grown. Other faces, endings or oxygen contents can give very different values."], "substrate": {"formula": "RbYS2", "space_group": "R-3m", "lattice_lengths_A": [4.047, 4.047, 22.85], "face": "(10-14)", "cells_in_the_ending": 1, "outer_planes_before_relaxing": "RbYS, S at 0.4 Å, RbYS at 3.1 Å", "on_the_relaxed_bare_face": "each element's outermost atom lies at a depth of 0.0 Å for Rb, 0.1 Å for S and 0.5 Å for Y", "hse06_gap_eV": 3.22, "r2scan_rvv10_gap_without_spin_orbit_coupling_eV": 2.65, "spin_orbit_coupling_included": true, "bare_ionisation_energy_eV": 5.15, "bare_electron_affinity_eV": 1.93}, "film": {"formula": "GaSb", "space_group": "F-43m", "lattice_lengths_A": [6.11, 6.11, 6.11], "face": "(110)", "cells_in_the_ending": 1, "outer_planes_before_relaxing": "GaSb, GaSb at 2.2 Å", "on_the_relaxed_bare_face": "each element's outermost atom lies at a depth of 0.0 Å for Sb and 0.7 Å for Ga", "note": "The lattice lengths are the unstrained crystal's, and the bare levels the strained film's.", "hse06_gap_eV": 0.61, "r2scan_rvv10_gap_without_spin_orbit_coupling_eV": 0.49, "spin_orbit_coupling_included": true, "bare_ionisation_energy_eV": 4.6, "bare_electron_affinity_eV": 3.99}, "fit": "4 cells of GaSb(110) on 3 of RbYS₂(10-14), with [1-10] along [20-2-1], in 108.5 Å² and 172 atoms; the film is strained by +3.4% and −0.6% in the plane and −0.2% along its normal", "values": {"valence_offset_eV": 1.92, "conduction_offset_eV": -0.69, "work_of_separation_J_per_m2": 0.39, "shortest_distance_across_A": 2.45, "interface_dipole_eV": 1.37, "alignment": "straddling (type I), with the lower conduction edge in GaSb and the higher valence edge in GaSb"}, "standard_errors": {}, "definitions": {"valence_offset_eV": "The film's valence edge less the substrate's.", "conduction_offset_eV": "The film's conduction edge less the substrate's.", "work_of_separation_J_per_m2": "The energy to part the interface into two relaxed slabs, with the film still strained.", "shortest_distance_across_A": "The shortest distance between an atom of the substrate and one of the film.", "interface_dipole_eV": "How far joining raises the film's levels against the substrate's, from where a common vacuum level puts them."}, "search": ["the learned potential PET-MAD, with D3's dispersion, relaxed 32 placings, and has a work of separation of 0.40 J/m² for this one", "RbYS₂ ends, before relaxing and in one cell of its face, in RbYS, S at 0.4 Å, RbYS at 3.1 Å", "GaSb ends, before relaxing and in one cell of its face, in GaSb, GaSb at 2.2 Å"], "other_endings": [], "bonding": "shortest distance across 2.45 Å (Ga–S, the film's atom first); contacts within 1.17 times their covalent radii and 0.7 Å of both atoms' shortest: Ga–S 1.8 per nm² at 2.45–2.48 Å, Sb–Y 1.8 per nm² at 3.19–3.20 Å, Sb–Rb 3.7 per nm² at 3.34–4.06 Å, Ga–Rb 0.9 per nm² at 3.98 Å", "structure": {"cell_A": [[0.0, 8.936, 0.0], [-12.142, 0.0, 0.0], [0.0, 0.0, 57.6]], "symbols": "S Rb Y S S Rb Y S S Rb Y S S Rb Y S S Rb Y S S Rb Y S S Rb Y S S Rb Y S S Rb Y S S Rb Y S S Rb Y S S Rb Y S S Rb Y S S Rb Y S S Rb Y S S Rb Y S S Rb Y S S Rb Y S S Rb Y S S Rb Y S S Rb Y S Ga Sb Ga Sb Ga Sb Ga Sb Ga Sb Ga Sb Ga Sb Ga Sb Ga Sb Ga Sb Ga Sb Ga Sb Ga Sb Ga Sb Ga Sb Ga Sb Ga Sb Ga Sb Ga Sb Ga Sb Ga Sb Ga Sb Ga Sb Ga Sb Ga Sb Ga Sb Ga Sb Ga Sb Ga Sb Ga Sb Ga Sb Ga Sb Ga Sb Ga Sb Ga Sb Ga Sb Ga Sb Ga Sb Ga Sb Ga Sb Ga Sb Ga Sb Ga Sb Ga Sb", "substrate_atoms": 84, "positions_from_the_learned_potential_A": [[-6.07, 0.53, 7.28], [-4.04, 6.79, 7.24], [-4.05, 2.26, 7.72], [-6.07, 4.17, 7.71], [-4.05, 2.36, 10.36], [-6.07, 8.66, 10.46], [-6.07, 4.26, 10.46], [-4.05, 6.1, 10.68], [-6.07, 4.2, 13.25], [-4.05, 1.6, 13.47], [-4.05, 6.07, 13.47], [-6.07, 7.94, 13.69], [-4.05, 6.04, 16.23], [-6.07, 3.44, 16.46], [-6.07, 7.9, 16.46], [-4.05, 0.84, 16.68], [-6.07, 7.87, 19.22], [-4.05, 5.27, 19.44], [-4.05, 0.8, 19.44], [-6.07, 2.67, 19.67], [-4.07, 0.75, 22.19], [-6.06, 7.1, 22.46], [-6.07, 2.65, 22.45], [-4.06, 4.5, 22.65], [-6.05, 2.59, 25.21], [-7.98, 8.91, 25.38], [-8.1, 4.32, 25.52], [-5.96, 6.15, 26.3], [-2.02, 0.53, 7.28], [-12.14, 6.79, 7.24], [-0.0, 2.26, 7.72], [-2.02, 4.17, 7.71], [-12.14, 2.36, 10.36], [-2.02, 8.66, 10.46], [-2.02, 4.26, 10.46], [-0.0, 6.1, 10.68], [-2.02, 4.2, 13.25], [-0.0, 1.6, 13.47], [-0.0, 6.07, 13.47], [-2.02, 7.94, 13.69], [-0.0, 6.04, 16.23], [-2.02, 3.44, 16.46], [-2.02, 7.9, 16.46], [-0.0, 0.84, 16.68], [-2.02, 7.87, 19.22], [-0.0, 5.27, 19.44], [-0.0, 0.8, 19.44], [-2.02, 2.67, 19.67], [-12.13, 0.76, 22.21], [-1.99, 7.1, 22.39], [-2.02, 2.58, 22.4], [-12.12, 4.49, 22.58], [-1.99, 2.51, 25.11], [-4.08, 8.89, 25.3], [-3.92, 4.4, 25.38], [-1.99, 6.24, 25.46], [-10.12, 0.53, 7.28], [-8.09, 6.79, 7.24], [-8.1, 2.26, 7.72], [-10.12, 4.17, 7.71], [-8.09, 2.36, 10.36], [-10.12, 8.66, 10.46], [-10.12, 4.26, 10.46], [-8.1, 6.1, 10.68], [-10.12, 4.2, 13.25], [-8.1, 1.6, 13.47], [-8.1, 6.07, 13.47], [-10.12, 7.94, 13.69], [-8.1, 6.04, 16.23], [-10.12, 3.44, 16.46], [-10.12, 7.9, 16.46], [-8.1, 0.84, 16.68], [-10.12, 7.87, 19.22], [-8.1, 5.27, 19.44], [-8.1, 0.8, 19.44], [-10.12, 2.67, 19.67], [-8.08, 0.76, 22.21], [-10.17, 7.15, 22.57], [-10.11, 2.59, 22.45], [-8.1, 4.55, 22.79], [-10.16, 2.56, 25.18], [-0.11, 0.0, 26.16], [-0.09, 4.42, 25.22], [-10.27, 6.2, 25.96], [-10.31, 1.82, 49.61], [-9.06, 8.52, 50.36], [-7.75, 8.53, 48.04], [-6.25, 1.83, 47.93], [-10.74, 6.29, 45.79], [-9.25, 8.52, 45.82], [-7.72, 8.52, 43.65], [-6.23, 6.28, 43.65], [-10.76, 6.28, 41.49], [-9.27, 8.51, 41.49], [-7.72, 8.52, 39.34], [-6.23, 6.28, 39.34], [-10.76, 6.28, 37.18], [-9.27, 8.51, 37.18], [-7.72, 8.52, 35.03], [-6.23, 6.28, 35.03], [-10.83, 6.28, 32.79], [-9.33, 8.51, 32.93], [-7.73, 8.51, 30.86], [-6.24, 6.31, 30.71], [-10.24, 6.27, 28.42], [-9.0, 8.63, 28.59], [-4.24, 1.82, 49.61], [-2.99, 8.52, 50.36], [-1.67, 8.53, 48.04], [-0.18, 1.83, 47.93], [-4.67, 6.29, 45.79], [-3.17, 8.52, 45.82], [-1.65, 8.52, 43.65], [-0.16, 6.28, 43.65], [-4.68, 6.28, 41.49], [-3.2, 8.51, 41.49], [-1.65, 8.52, 39.34], [-0.16, 6.28, 39.34], [-4.68, 6.28, 37.18], [-3.2, 8.51, 37.18], [-1.65, 8.52, 35.03], [-0.16, 6.28, 35.03], [-4.68, 6.29, 32.85], [-3.16, 8.5, 32.88], [-1.69, 8.43, 30.66], [-0.07, 6.29, 30.46], [-4.78, 6.29, 28.45], [-3.15, 8.51, 28.48], [-10.31, 6.29, 49.61], [-9.06, 4.06, 50.36], [-7.75, 4.06, 48.04], [-6.25, 6.29, 47.93], [-10.74, 1.82, 45.79], [-9.25, 4.05, 45.82], [-7.72, 4.05, 43.65], [-6.23, 1.81, 43.65], [-10.76, 1.81, 41.49], [-9.27, 4.05, 41.49], [-7.72, 4.05, 39.34], [-6.23, 1.81, 39.34], [-10.76, 1.81, 37.18], [-9.27, 4.05, 37.18], [-7.72, 4.05, 35.03], [-6.23, 1.81, 35.03], [-10.79, 1.82, 32.86], [-9.31, 4.06, 32.9], [-7.68, 4.09, 30.84], [-6.28, 1.82, 30.88], [-10.35, 1.83, 29.18], [-8.96, 3.95, 28.57], [-4.24, 6.29, 49.61], [-2.99, 4.06, 50.36], [-1.67, 4.06, 48.04], [-0.18, 6.29, 47.93], [-4.67, 1.82, 45.79], [-3.17, 4.05, 45.82], [-1.65, 4.05, 43.65], [-0.16, 1.81, 43.65], [-4.68, 1.81, 41.49], [-3.2, 4.05, 41.49], [-1.65, 4.05, 39.34], [-0.16, 1.81, 39.34], [-4.68, 1.81, 37.18], [-3.2, 4.05, 37.18], [-1.65, 4.05, 35.03], [-0.16, 1.81, 35.03], [-4.62, 1.82, 32.92], [-3.16, 4.08, 32.85], [-1.68, 4.15, 30.61], [-0.29, 1.83, 30.73], [-4.38, 1.8, 29.11], [-3.23, 4.05, 28.45]], "relaxed_positions_A": [[-6.07, 0.53, 7.28], [-4.04, 6.79, 7.24], [-4.05, 2.26, 7.72], [-6.07, 4.17, 7.71], [-4.05, 2.36, 10.36], [-6.07, 8.66, 10.46], [-6.07, 4.26, 10.46], [-4.05, 6.1, 10.68], [-6.07, 4.2, 13.25], [-4.05, 1.6, 13.47], [-4.05, 6.07, 13.47], [-6.07, 7.94, 13.69], [-4.05, 6.04, 16.23], [-6.07, 3.44, 16.46], [-6.07, 7.9, 16.46], [-4.05, 0.84, 16.68], [-6.07, 7.87, 19.22], [-4.05, 5.27, 19.44], [-4.05, 0.8, 19.44], [-6.07, 2.67, 19.67], [-4.07, 0.76, 22.18], [-6.05, 7.11, 22.46], [-6.07, 2.65, 22.45], [-4.06, 4.5, 22.64], [-6.04, 2.6, 25.2], [-7.98, 8.92, 25.38], [-8.09, 4.33, 25.52], [-5.95, 6.14, 26.32], [-2.02, 0.53, 7.28], [-12.14, 6.79, 7.24], [-0.0, 2.26, 7.72], [-2.02, 4.17, 7.71], [-12.14, 2.36, 10.36], [-2.02, 8.66, 10.46], [-2.02, 4.26, 10.46], [-0.0, 6.1, 10.68], [-2.02, 4.2, 13.25], [0.0, 1.6, 13.47], [0.0, 6.07, 13.47], [-2.02, 7.94, 13.69], [0.0, 6.04, 16.23], [-2.02, 3.44, 16.46], [-2.02, 7.9, 16.46], [0.0, 0.84, 16.68], [-2.02, 7.87, 19.22], [0.0, 5.27, 19.44], [0.0, 0.8, 19.44], [-2.02, 2.67, 19.67], [-12.13, 0.76, 22.2], [-1.99, 7.12, 22.4], [-2.02, 2.59, 22.4], [-12.12, 4.49, 22.59], [-1.98, 2.52, 25.09], [-4.08, 8.9, 25.3], [-3.92, 4.42, 25.36], [-1.99, 6.25, 25.46], [-10.12, 0.53, 7.28], [-8.09, 6.79, 7.24], [-8.1, 2.26, 7.72], [-10.12, 4.17, 7.71], [-8.09, 2.36, 10.36], [-10.12, 8.66, 10.46], [-10.12, 4.26, 10.46], [-8.1, 6.1, 10.68], [-10.12, 4.2, 13.25], [-8.1, 1.6, 13.47], [-8.1, 6.07, 13.47], [-10.12, 7.94, 13.69], [-8.1, 6.04, 16.23], [-10.12, 3.44, 16.46], [-10.12, 7.9, 16.46], [-8.1, 0.84, 16.68], [-10.12, 7.87, 19.22], [-8.1, 5.27, 19.44], [-8.1, 0.8, 19.44], [-10.12, 2.67, 19.67], [-8.08, 0.76, 22.2], [-10.17, 7.16, 22.58], [-10.11, 2.6, 22.45], [-8.1, 4.56, 22.78], [-10.15, 2.56, 25.18], [-0.11, 0.0, 26.17], [-0.08, 4.43, 25.23], [-10.25, 6.21, 25.97], [-10.32, 1.83, 49.61], [-9.07, 8.53, 50.36], [-7.76, 8.53, 48.04], [-6.27, 1.83, 47.93], [-10.76, 6.29, 45.79], [-9.26, 8.53, 45.82], [-7.73, 8.52, 43.64], [-6.25, 6.29, 43.64], [-10.77, 6.29, 41.49], [-9.28, 8.52, 41.49], [-7.73, 8.52, 39.34], [-6.25, 6.29, 39.34], [-10.77, 6.29, 37.18], [-9.28, 8.52, 37.18], [-7.73, 8.52, 35.03], [-6.25, 6.29, 35.03], [-10.84, 6.27, 32.79], [-9.35, 8.5, 32.93], [-7.74, 8.5, 30.87], [-6.24, 6.31, 30.7], [-10.26, 6.26, 28.45], [-8.99, 8.61, 28.58], [-4.25, 1.83, 49.61], [-3.0, 8.53, 50.36], [-1.69, 8.53, 48.04], [-0.2, 1.83, 47.93], [-4.68, 6.29, 45.79], [-3.19, 8.53, 45.82], [-1.66, 8.52, 43.64], [-0.17, 6.29, 43.64], [-4.7, 6.29, 41.49], [-3.21, 8.52, 41.49], [-1.66, 8.52, 39.34], [-0.17, 6.29, 39.34], [-4.7, 6.29, 37.18], [-3.21, 8.52, 37.18], [-1.66, 8.52, 35.03], [-0.17, 6.29, 35.03], [-4.69, 6.29, 32.86], [-3.18, 8.49, 32.88], [-1.7, 8.43, 30.67], [-0.08, 6.29, 30.46], [-4.77, 6.27, 28.46], [-3.14, 8.48, 28.47], [-10.32, 6.29, 49.61], [-9.07, 4.06, 50.36], [-7.76, 4.07, 48.04], [-6.27, 6.3, 47.93], [-10.76, 1.83, 45.79], [-9.26, 4.06, 45.82], [-7.73, 4.05, 43.64], [-6.25, 1.82, 43.64], [-10.77, 1.82, 41.49], [-9.28, 4.05, 41.49], [-7.73, 4.05, 39.34], [-6.25, 1.82, 39.34], [-10.77, 1.82, 37.18], [-9.28, 4.05, 37.18], [-7.73, 4.05, 35.03], [-6.25, 1.82, 35.03], [-10.8, 1.82, 32.86], [-9.32, 4.06, 32.9], [-7.69, 4.08, 30.85], [-6.29, 1.81, 30.88], [-10.36, 1.81, 29.17], [-8.96, 3.94, 28.57], [-4.25, 6.29, 49.61], [-3.0, 4.06, 50.36], [-1.69, 4.07, 48.04], [-0.2, 6.3, 47.93], [-4.68, 1.83, 45.79], [-3.19, 4.06, 45.82], [-1.66, 4.05, 43.64], [-0.17, 1.82, 43.64], [-4.7, 1.82, 41.49], [-3.21, 4.05, 41.49], [-1.66, 4.05, 39.34], [-0.17, 1.82, 39.34], [-4.7, 1.82, 37.18], [-3.21, 4.05, 37.18], [-1.66, 4.05, 35.03], [-0.17, 1.82, 35.03], [-4.62, 1.82, 32.92], [-3.17, 4.08, 32.85], [-1.69, 4.15, 30.63], [-0.31, 1.82, 30.72], [-4.39, 1.78, 29.12], [-3.22, 4.04, 28.46]], "largest_force_eV_per_A": 0.021}, "run_times": ["structure search with the learned potential PET-MAD and D3 (172 atoms): 311 s on 16 vCPUs (AMD EPYC).", "r²SCAN+rVV10 potentials and edges of a bulk crystal in our DFT code, 2 runs (2 to 4 atoms): 4 to 6 s each on 16 vCPUs (AMD EPYC, Intel Xeon).", "HSE06 band edges of a bulk crystal in our DFT code, 2 runs (2 to 4 atoms): 7 to 8 s each on 16 vCPUs (AMD EPYC).", "r²SCAN+rVV10 relaxation of a slab in our DFT code, 3 runs (84 to 172 atoms): 52 to 403 s each on 16 vCPUs (AMD EPYC).", "r²SCAN+rVV10 single point of a slab in our DFT code, 3 runs (84 to 172 atoms): 60 to 306 s each on 16 vCPUs (AMD EPYC)."]}